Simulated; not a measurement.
{"formula": "RhPdSi2", "space_group": "Pmc2_1", "property": "plasma frequency and Fermi velocity", "method": {"name": "r²SCAN", "program": "The DFT code and BoltzTraP2 26.3.1", "known_error": "In our tests on 28 metals, its plasma frequencies missed the measured ones by 13% in the median and were mostly too high, most of all in the magnets Fe and FeSn, at 1.7 and 2.6 times the measured."}, "notes": ["BoltzTraP2 interpolated the bands from 305 irreducible k-points. The sums over the Fermi surface are at 300 K, without spin–orbit coupling. The plasma frequency is Drude's, unscreened. All electrons are taken to have one mean free path λ, which isn't calculated. Correlations that make electrons heavier are left out."], "values": {"plasma_frequency_eV": 3.93, "rms_fermi_velocity_1e5_m_per_s": 5.83, "resistivity_times_mean_free_path_1e-16_ohm_m2": 19.8, "lowest_plasma_frequency_eV": 2.58, "highest_plasma_frequency_eV": 4.86, "resistivity_times_mean_free_path_along_best_axis_1e-16_ohm_m2": 15.1, "resistivity_times_mean_free_path_along_worst_axis_1e-16_ohm_m2": 38.9}, "structure": {"cell": {"a": 3.325, "b": 6.197, "c": 5.526}, "sites": [["Rh", "2a", 0, 0.0556, 0], ["Pd", "2b", 0.5, 0.4481, 0.0022], ["Si", "2a", 0, 0.3078, 0.3257], ["Si", "2b", 0.5, 0.1706, 0.6842]], "relaxed_in": "r²SCAN", "starting_structure": "a guess, made by putting other elements into another crystal's structure, and relaxing or resizing it with learned potentials"}, "ground_state": {"method": "r²SCAN", "program": "dft", "energy_above_hull_meV_per_atom": 0, "magnetic_order": "none"}, "notes_on_the_results": {"notes": ["The plasma frequency is 4.86 eV along a, 4.00 along c and 2.58 along b, with a root mean square of 3.93. On their own k-mesh, these sums have 0.25 states per eV and atom at the Fermi level.", "The resistivity times λ is 15.1 × 10⁻¹⁶ Ω m² along a, 16.7 along c and 38.9 along b, with a harmonic mean of 19.8."]}, "run_times": {"this_property": ["r²SCAN single point with band energies (8 atoms, 400 k-points, bands at 117 k-points): 25 s on 4 vCPUs (AMD EPYC).", "r²SCAN single point with band energies, 2 runs (8 atoms, 400 k-points): 11 s (bands at 305 k-points) and 16 s (bands at 320 k-points) on 16 vCPUs (AMD EPYC).", "BoltzTraP2, band interpolation and Boltzmann transport, 2 runs (8 atoms, 5 bands): 5 s (117 irreducible k-points) and 6 s (305 irreducible k-points) on 4 vCPUs (AMD EPYC).", "Together these used 9.6 vCPU-minutes."]}}